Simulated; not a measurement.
{"material": "amorphous Ge₃₂Si₁₄As₁₁Se₄₃", "family": "chalcogenide glasses", "design": {"Ge": 32, "As": 11, "Sb": 0, "Si": 14, "Ga": 0, "chalcogens": {"Se": 100}}, "nominal_atomic_percent": {"Ge": 32, "Si": 14, "As": 11, "Se": 43.0}, "method": "One small cell of this glass, which a learned potential quenched from the melt. r²SCAN-D3 in the DFT code relaxed the atoms without spin, in a cell whose volume the potential had set, and HSE06 was run on the result. A gap lies between a cell's highest filled and lowest empty levels at Γ. The gap without tail states leaves about four orbitals per hundred atoms out of each band. The formation energy is from the elements' crystals, with no correction. The quench is many orders of magnitude faster than any real melt's, and the glass has no hydrogen or pores, so a deposited film may be denser or lighter. This composition may crystallise or unmix when it is really melted. In tests r²SCAN-D3 lowered the potential's resting cells by 20 to 75 meV/atom, so the potential's structures are approximate.", "check_against_measurements": "None of these values has been checked against measurements.", "atoms_in_the_cell": {"As": 8, "Ge": 25, "Se": 34, "Si": 11}, "shows_crystalline_order": false, "formation_energy_ev_per_atom": -0.123, "r2scan_gap_ev": 0.589, "r2scan_gap_without_tail_states_ev": 1.37, "hse06_gap_ev": 0.845, "hse06_gap_without_tail_states_ev": 1.754, "relaxation": {"converged": true, "steps": 17, "energy_change_ev": -2.307, "largest_force_left_ev_per_angstrom": 0.04}, "structure_from_the_learned_potential": {"cubic_cell_side_angstrom": 12.897, "positions_angstrom": {"As": [[10.083, 1.029, 10.035], [8.731, 1.586, 7.167], [10.325, 7.961, 0.623], [6.634, 5.85, 0.667], [3.412, 7.991, 5.213], [6.741, 1.978, 5.714], [3.624, 4.564, 11.509], [2.82, 7.333, 1.75]], "Ge": [[5.132, 11.35, 4.974], [1.336, 9.264, 4.746], [4.309, 6.371, 0.107], [4.672, 2.787, 0.044], [1.795, 11.723, 4.184], [0.139, 12.511, 0.746], [9.837, 9.315, 8.674], [10.235, 11.634, 11.254], [0.416, 6.003, 10.823], [11.349, 7.641, 11.283], [12.327, 7.661, 4.211], [4.966, 8.916, 8.287], [4.311, 9.757, 1.624], [6.517, 7.504, 2.978], [7.597, 4.162, 11.887], [7.811, 8.334, 11.539], [10.383, 0.615, 5.522], [5.714, 7.701, 10.245], [1.131, 5.266, 1.525], [5.9, 3.952, 2.096], [2.968, 7.49, 7.651], [11.599, 7.83, 6.866], [5.663, 8.973, 4.936], [3.993, 11.921, 2.903], [1.963, 1.771, 10.597]], "Se": [[9.387, 7.117, 9.861], [12.892, 2.395, 7.762], [5.079, 4.911, 4.201], [6.729, 9.441, 1.514], [0.144, 0.205, 3.168], [11.865, 6.52, 1.948], [8.837, 7.034, 3.542], [1.327, 5.017, 4.037], [0.098, 2.837, 11.993], [11.357, 11.903, 7.186], [1.948, 7.964, 10.314], [8.158, 10.588, 10.44], [0.733, 10.075, 0.986], [6.096, 0.336, 2.309], [8.113, 3.271, 2.929], [10.37, 11.79, 0.824], [2.012, 0.018, 6.29], [0.751, 12.502, 10.089], [4.079, 5.236, 7.832], [12.661, 5.89, 8.321], [10.892, 4.116, 4.936], [5.223, 1.366, 7.525], [7.995, 5.183, 6.515], [11.14, 9.765, 3.765], [8.822, 11.776, 4.578], [4.236, 11.129, 8.841], [6.926, 8.837, 6.936], [3.946, 10.385, 12.208], [11.792, 9.876, 10.316], [9.961, 4.334, 12.302], [6.825, 1.969, 12.266], [7.127, 4.308, 9.557], [3.157, 0.963, 12.708], [0.695, 9.275, 7.105]], "Si": [[11.101, 3.069, 10.774], [11.447, 9.85, 1.507], [5.149, 5.399, 9.828], [8.8, 4.921, 4.362], [6.862, 12.836, 4.43], [11.406, 3.976, 8.581], [12.022, 0.508, 8.773], [9.72, 3.736, 6.905], [3.855, 8.219, 11.559], [4.139, 12.342, 6.894], [3.25, 6.175, 3.742]]}}, "structure_relaxed_by_dft": {"cubic_cell_side_angstrom": 12.897, "positions_angstrom": {"As": [[10.14, 0.892, 10.117], [8.505, 1.424, 7.26], [10.314, 7.906, 0.661], [6.763, 5.996, 0.702], [3.237, 7.77, 5.286], [6.59, 1.934, 5.81], [3.745, 4.721, 11.587], [3.282, 7.7, 1.835]], "Ge": [[5.281, 11.103, 5.091], [1.152, 9.04, 4.725], [4.497, 6.623, 0.031], [4.672, 2.834, 0.094], [1.605, 11.539, 4.288], [0.142, 12.598, 0.94], [10.237, 9.715, 8.589], [10.356, 11.604, 11.304], [0.806, 6.027, 11.175], [11.508, 7.597, 11.378], [11.972, 7.652, 4.254], [5.274, 8.931, 8.24], [4.492, 10.027, 1.563], [6.58, 7.612, 2.788], [7.459, 4.015, 11.886], [8.153, 8.397, 11.419], [10.253, 0.657, 5.592], [6.057, 7.781, 10.159], [1.203, 6.479, 0.908], [5.846, 4.111, 2.025], [3.137, 7.644, 7.876], [11.421, 7.352, 6.987], [5.543, 8.716, 4.822], [3.847, 11.67, 3.268], [2.014, 2.007, 10.613]], "Se": [[9.646, 6.97, 10.011], [12.717, 2.259, 7.705], [5.065, 4.863, 4.192], [6.861, 9.76, 1.627], [0.057, 0.158, 3.379], [11.864, 6.548, 1.964], [8.796, 7.07, 3.762], [1.766, 4.768, 2.622], [0.101, 3.15, 11.92], [11.37, 11.698, 7.36], [2.206, 8.163, 10.283], [8.399, 10.738, 10.204], [0.656, 10.08, 1.027], [5.221, 0.644, 2.697], [7.949, 3.295, 2.887], [10.294, 11.773, 0.821], [1.872, 12.135, 6.624], [0.97, 12.631, 10.16], [3.936, 5.348, 7.964], [12.664, 5.606, 8.177], [10.651, 3.92, 4.922], [4.609, 1.461, 7.093], [7.843, 5.071, 6.573], [10.864, 9.783, 3.792], [8.825, 12.489, 3.874], [4.858, 11.19, 8.848], [6.925, 8.313, 6.704], [4.005, 10.596, 12.214], [11.964, 9.94, 10.505], [9.792, 4.031, 12.444], [6.678, 1.776, 12.311], [7.034, 4.099, 9.516], [2.955, 1.222, 12.88], [0.612, 8.772, 7.15]], "Si": [[11.021, 3.009, 10.827], [11.372, 9.833, 1.569], [5.272, 5.507, 9.829], [8.624, 4.898, 4.414], [6.689, 0.006, 4.423], [11.221, 3.827, 8.562], [12.1, 0.388, 8.885], [9.496, 3.546, 6.944], [4.196, 8.447, 11.429], [4.143, 12.134, 6.888], [3.316, 6.122, 3.581]]}}, "run_times": ["a learned potential's quench at 0.5 K/ps in LAMMPS, 4 melts to a run, 4 runs (400 atoms): 4,654 to 4,736 s each on 4 vCPUs (Intel Xeon).", "a learned potential's quench of 6 small cells in LAMMPS (78 atoms): 239 s on 4 vCPUs (AMD EPYC).", "r²SCAN-D3 relaxation, 6 runs (77 to 82 atoms): 82 to 330 s each on 16 vCPUs (AMD EPYC, Intel Xeon).", "r²SCAN-D3 single point, 6 runs (77 to 82 atoms): 9 to 20 s each on 16 vCPUs (AMD EPYC, Intel Xeon).", "HSE06 single point, 6 runs (77 to 82 atoms): 37 to 69 s each on 16 vCPUs (Intel Xeon)."]}